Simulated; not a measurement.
{"material": "P2₁2₁2 Pd₇Se₄(110) on R3m MoS₂(0001)", "family": "metals on semiconductors and insulators", "design": {"substrate": "MoS2 R3m", "film": "Pd7Se4", "fit": 1}, "method": "One abrupt interface between two stoichiometric slabs in vacuum, at 0 K, with the film strained to the substrate. Indices are on the axes of each space group's standard setting. Each crystal was relaxed beforehand in r²SCAN+rVV10 in VASP. The learned potential PET-MAD ranked its faces and endings, and with D3 chose the arrangement, and but for magnetic metals and some other magnets set the film's thinning and inner displacements and each slab's far face, which DFT holds as they are. r²SCAN+rVV10 in our DFT code (PAW, 480 eV, dipole correction) relaxed up to 6 Å on each side of the interface, and the same atoms of each slab alone, for up to three pairs of endings. The values are those of the pair with the highest work of separation less the cost of its two cuts, which is the potential's less what the bare slabs gain in DFT. Band edges are those of the unstrained bulk crystals in HSE06, plus any spin–orbit shift from r²SCAN in VASP, lined up by the atoms' potentials in each slab's middle, and followed to the interface along any field there.", "check_against_measurements": {"summary": "The barriers were compared with published measurements on 249 pairs, whatever face was measured and with a pair's two barriers related by its measured gap, and were 0.45 eV off for electrons and 0.53 for holes (root mean square), with the largest misses on wide gaps. Their differences between two substrates under one metal beat predicting none, though for electrons only narrowly without the gaps of over 5 eV, but those between two metals on one substrate didn't: they were 0.44 eV off against 0.38, though 70% of those measured at 0.2 eV or more had the right sign. The works were compared with those of 62 pairs, mostly from liquid drops on ceramics or glass and then raised by 28% (the median by which the solid metals' calculated surface energies exceed their liquids' measured surface tensions), and were 0.76 J/m² too high on average, most of all on nitrides, SiC and diamond, and their differences were worse than predicting none (1.04 against 0.54 J/m²). The dipole is unchecked. Where two metals' barriers were calculated to differ by 0.65 eV or more, the measured difference was typically a third of that, so a ranking of metals is the calculation's, and may not hold in real contacts. The 25 electron barriers that were calculated at 0.6 eV or less, with 1.5 eV or more for holes, were 0.5 eV too low on average. About a fifth of the library was added after this comparison: most of its magnets, ordered alloys and semimetals, every crystal of over 24 atoms, and those with Pr, Nd or a noble gas. Eleven electron barriers with those metals, seven of them Cr's, were then 0.77 eV off, or 0.43 without Cr on BN, which was 2.2 eV too low. Three more were stopped unfinished.", "properties": {"electron barrier": {"bar": "missed, with an error in a change of substrate of 0.63 eV, against a bar of 0.40 and 1.31 for predicting no change", "least_change_taken_as_resolved": "0.65 eV"}, "hole barrier": {"bar": "missed, with an error in a change of substrate of 0.80 eV, against a bar of 0.40 and 1.71 for predicting no change", "least_change_taken_as_resolved": "0.8 eV"}}, "failed": {"a barrier's change between two metals on one substrate": "an error of 0.44 eV, against a bar of 0.40 and 0.38 for predicting no change", "work of separation": "an error in a change of 1.04 J/m², against a bar of 0.45 and 0.54 for predicting no change"}}, "known_limit": "Against measurements of liquid metals on crystals with a gap, this method's works of separation did worse than predicting no change. They are those of ideal, clean faces, and can be many times the measured ones, above all on diamond, SiC and nitrides. Our DFT code often warns that a k-mesh, which is shifted off Γ, lacks the crystal's symmetry. For 107 bulk crystals with that warning, the HSE06 gaps were within 0.1 eV of VASP's. Its effect on the slabs is untested.", "warnings": ["Nothing tests how far the two crystals would react in time, or whether this interface could be grown. Other faces, endings or oxygen contents can give very different values."], "substrate": {"formula": "MoS2", "space_group": "R3m", "lattice_lengths_A": [3.178, 3.178, 18.608], "face": "(0001)", "cells_in_the_ending": 1, "outer_planes_before_relaxing": "S, Mo at 1.6 Å", "on_the_relaxed_bare_face": "each element's outermost atom lies at a depth of 0.0 Å for S and 1.6 Å for Mo", "hse06_gap_eV": 1.41, "r2scan_rvv10_gap_without_spin_orbit_coupling_eV": 1.02, "spin_orbit_coupling_included": true, "bare_ionisation_energy_eV": 5.74, "bare_electron_affinity_eV": 4.33}, "film": {"formula": "Pd7Se4", "space_group": "P2_12_12", "lattice_lengths_A": [6.988, 10.298, 5.315], "face": "(110)", "cells_in_the_ending": 1, "outer_planes_before_relaxing": "Pd, Pd at 0.4 Å, PdSe at 0.9 Å, Pd₂Se₂ at 1.5 Å (the cut goes through a plane of Pd₂, and leaves it partly filled, with Pd)", "on_the_relaxed_bare_face": "each element's outermost atom lies at a depth of 0.0 Å for Pd and 0.7 Å for Se", "note": "The lattice lengths are the unstrained crystal's, and the bare levels the strained film's.", "bare_work_function_eV": 4.95}, "fit": "1 cell of Pd₇Se₄(110) on 8 of MoS₂(0001), with [001] along [10-10], in 70.0 Å² and 140 atoms; the film is strained by +3.5% and +2.1% in the plane and −4.6% along its normal", "values": {"electron_barrier_eV": 0.65, "hole_barrier_eV": 0.77, "work_of_separation_J_per_m2": 0.77, "shortest_distance_across_A": 2.4, "interface_dipole_eV": -0.02}, "standard_errors": {}, "definitions": {"electron_barrier_eV": "The substrate's conduction edge less the Fermi level.", "hole_barrier_eV": "The Fermi level less the substrate's valence edge.", "work_of_separation_J_per_m2": "The energy to part the interface into two relaxed slabs, with the film still strained.", "shortest_distance_across_A": "The shortest distance between an atom of the substrate and one of the film.", "interface_dipole_eV": "How far joining raises the film's levels against the substrate's, from where a common vacuum level puts them."}, "search": ["the learned potential PET-MAD, with D3's dispersion, relaxed 48 placings of 3 pairs of endings, and has a work of separation of 0.92 J/m² for this one", "MoS₂ ends, before relaxing and in one cell of its face, in S, Mo at 1.6 Å", "Pd₇Se₄ ends, before relaxing and in one cell of its face, in Pd, Pd at 0.4 Å, PdSe at 0.9 Å, Pd₂Se₂ at 1.5 Å (the cut goes through a plane of Pd₂, and leaves it partly filled, with Pd)", "Pd₇Se₄ is chiral, and the search may have laid it in either hand"], "other_endings": ["in the same DFT with Pd₇Se₄ ending in Pd, Pd at 0.5 Å, Pd₂Se₃ at 1.3 Å, Se at 1.6 Å (the cut goes through a plane of Pd₂, and leaves it partly filled, with Pd), which ranks 0.16 J/m² behind: electron barrier 0.72 eV, hole barrier 0.69 eV, dipole −0.05 eV and work of separation 0.61 J/m², with a bare work function of 5.00 eV for Pd₇Se₄ and Pd–S nearest across (its joined cell's furthest atom, of Pd, moved 0.66 Å; less sure, for a rearranged bare slab)", "in the same DFT with Pd₇Se₄ ending in Pd₂, Pd at 0.6 Å, Pd₂Se₃ at 1.3 Å, Se at 1.7 Å, which ranks 0.16 J/m² behind: electron barrier 0.70 eV, hole barrier 0.71 eV, dipole +0.20 eV and work of separation 0.48 J/m², with a bare work function of 5.22 eV for Pd₇Se₄ and Pd–S nearest across (its joined cell's furthest atom, of Pd, moved 0.43 Å; less sure, for a rearranged bare slab)"], "bonding": "shortest distance across 2.40 Å (Pd–S, the film's atom first); contacts within 1.17 times their covalent radii and 0.7 Å of both atoms' shortest: Pd–S 7.1 per nm² at 2.40–2.69 Å", "structure": {"cell_A": [[0.0, 5.504, 0.0], [-12.71, 0.0, 0.0], [0.0, 0.0, 48.0]], "symbols": "S Mo S S Mo S S Mo S S Mo S S Mo S S Mo S S Mo S S Mo S S Mo S S Mo S S Mo S S Mo S S Mo S S Mo S S Mo S S Mo S S Mo S S Mo S S Mo S S Mo S S Mo S S Mo S S Mo S S Mo S S Mo S S Mo S S Mo S S Mo S S Mo S S Mo S S Mo S S Mo S Pd Pd Se Pd Pd Se Se Se Pd Pd Pd Pd Pd Se Pd Se Se Pd Se Pd Pd Pd Pd Pd Se Pd Pd Se Se Se Pd Pd Pd Pd Pd Se Pd Se Se Pd Se Pd Pd Pd", "substrate_atoms": 96, "positions_from_the_learned_potential_A": [[-7.95, 0.93, 7.19], [-7.95, 2.76, 8.74], [-7.95, 0.93, 10.3], [-9.53, 0.0, 13.33], [-9.53, 1.83, 14.88], [-9.53, 0.0, 16.44], [-9.53, 1.83, 19.53], [-7.94, 0.92, 21.09], [-9.53, 1.83, 22.64], [-7.91, 0.92, 25.62], [-7.94, 2.77, 27.17], [-7.94, 0.92, 28.68], [-9.53, 3.68, 7.19], [-9.54, 0.01, 8.74], [-9.53, 3.68, 10.3], [-11.12, 2.75, 13.33], [-11.12, 4.59, 14.88], [-11.12, 2.75, 16.44], [-11.12, 4.59, 19.53], [-9.53, 3.67, 21.09], [-11.12, 4.59, 22.64], [-9.53, 3.66, 25.61], [-9.53, 5.49, 27.15], [-9.54, 3.69, 28.74], [-4.77, 0.93, 7.19], [-4.77, 2.76, 8.74], [-4.77, 0.93, 10.3], [-6.36, 0.0, 13.33], [-6.36, 1.83, 14.88], [-6.36, 0.0, 16.44], [-6.36, 1.83, 19.53], [-4.77, 0.92, 21.09], [-6.36, 1.83, 22.64], [-4.73, 0.92, 25.69], [-4.75, 2.75, 27.26], [-4.75, 0.88, 28.77], [-6.36, 3.68, 7.19], [-6.36, 0.01, 8.74], [-6.36, 3.68, 10.3], [-7.94, 2.75, 13.33], [-7.94, 4.59, 14.88], [-7.94, 2.75, 16.44], [-7.94, 4.59, 19.53], [-6.36, 3.67, 21.09], [-7.94, 4.59, 22.64], [-6.31, 3.66, 25.65], [-6.34, 5.49, 27.2], [-6.36, 3.65, 28.82], [-1.59, 0.93, 7.19], [-1.59, 2.76, 8.74], [-1.59, 0.93, 10.3], [-3.18, 0.0, 13.33], [-3.18, 1.83, 14.88], [-3.18, 0.0, 16.44], [-3.18, 1.83, 19.53], [-1.59, 0.92, 21.09], [-3.18, 1.83, 22.64], [-1.59, 0.92, 25.67], [-1.58, 2.75, 27.24], [-1.54, 0.92, 28.76], [-3.18, 3.68, 7.19], [-3.18, 0.01, 8.74], [-3.18, 3.68, 10.3], [-4.77, 2.75, 13.33], [-4.77, 4.59, 14.88], [-4.77, 2.75, 16.44], [-4.77, 4.59, 19.53], [-3.18, 3.67, 21.09], [-4.77, 4.59, 22.64], [-3.17, 3.66, 25.7], [-3.15, 5.48, 27.25], [-3.17, 3.66, 28.85], [-11.12, 0.93, 7.19], [-11.12, 2.76, 8.74], [-11.12, 0.93, 10.3], [-0.0, 0.0, 13.33], [-0.0, 1.83, 14.88], [-12.71, 0.0, 16.44], [-0.0, 1.83, 19.53], [-11.12, 0.92, 21.09], [-12.71, 1.83, 22.64], [-11.13, 0.92, 25.61], [-11.12, 2.75, 27.2], [-11.09, 0.9, 28.71], [-0.0, 3.68, 7.19], [-0.0, 0.01, 8.74], [-0.0, 3.68, 10.3], [-1.59, 2.75, 13.33], [-1.59, 4.59, 14.88], [-1.59, 2.75, 16.44], [-1.59, 4.59, 19.53], [-0.0, 3.67, 21.09], [-1.59, 4.59, 22.64], [-0.02, 3.66, 25.66], [-12.7, 5.5, 27.19], [-12.69, 3.69, 28.78], [-6.34, 0.96, 40.81], [-4.55, 4.81, 39.48], [-11.18, 3.84, 40.39], [-8.78, 3.91, 39.99], [-2.52, 1.25, 39.27], [-8.68, 0.9, 40.04], [-2.09, 4.54, 40.18], [-6.34, 3.45, 40.43], [-12.65, 0.04, 39.41], [-10.7, 1.99, 38.85], [-5.1, 2.12, 38.62], [-7.12, 0.07, 38.31], [-2.44, 3.69, 37.91], [-0.61, 1.99, 37.9], [-12.07, 3.98, 37.25], [-4.04, 0.29, 37.29], [-10.4, 0.21, 37.19], [-8.87, 3.8, 37.21], [-7.22, 2.07, 36.79], [-5.56, 3.96, 36.69], [-1.31, 0.32, 36.24], [-3.46, 2.14, 35.85], [-10.51, 2.19, 35.77], [-8.35, 0.34, 35.42], [-2.33, 4.06, 34.8], [-12.46, 4.01, 34.53], [-6.03, 2.09, 34.57], [-12.5, 1.29, 34.5], [-6.01, 5.07, 34.59], [-9.79, 4.05, 34.35], [-3.74, 0.22, 33.55], [-1.76, 2.27, 33.21], [-8.72, 2.15, 33.29], [-10.81, 0.33, 32.9], [-6.67, 3.94, 32.55], [-4.93, 2.15, 32.28], [-3.35, 3.82, 31.47], [-8.24, 0.2, 31.9], [-1.87, 0.25, 31.78], [-0.14, 4.06, 31.83], [-11.43, 2.18, 31.45], [-9.64, 3.77, 31.2], [-5.32, 0.15, 30.94], [-7.33, 2.12, 30.67]], "relaxed_positions_A": [[-7.95, 0.93, 7.19], [-7.95, 2.76, 8.74], [-7.95, 0.93, 10.3], [-9.53, 0.0, 13.33], [-9.53, 1.83, 14.88], [-9.53, 0.0, 16.44], [-9.53, 1.83, 19.53], [-7.94, 0.92, 21.09], [-9.53, 1.83, 22.64], [-7.94, 0.92, 25.63], [-7.97, 2.76, 27.18], [-7.97, 0.92, 28.7], [-9.53, 3.68, 7.19], [-9.54, 0.01, 8.74], [-9.53, 3.68, 10.3], [-11.12, 2.75, 13.33], [-11.12, 4.59, 14.88], [-11.12, 2.75, 16.44], [-11.12, 4.59, 19.53], [-9.53, 3.67, 21.09], [-11.12, 4.59, 22.64], [-9.55, 3.66, 25.63], [-9.55, 5.5, 27.16], [-9.57, 3.69, 28.76], [-4.77, 0.93, 7.19], [-4.77, 2.76, 8.74], [-4.77, 0.93, 10.3], [-6.36, 0.0, 13.33], [-6.36, 1.83, 14.88], [-6.36, 0.0, 16.44], [-6.36, 1.83, 19.53], [-4.77, 0.92, 21.09], [-6.36, 1.83, 22.64], [-4.76, 0.92, 25.7], [-4.77, 2.75, 27.28], [-4.78, 0.88, 28.81], [-6.36, 3.68, 7.19], [-6.36, 0.01, 8.74], [-6.36, 3.68, 10.3], [-7.94, 2.75, 13.33], [-7.94, 4.59, 14.88], [-7.94, 2.75, 16.44], [-7.94, 4.59, 19.53], [-6.36, 3.67, 21.09], [-7.94, 4.59, 22.64], [-6.33, 3.66, 25.68], [-6.36, 5.49, 27.21], [-6.39, 3.66, 28.82], [-1.59, 0.93, 7.19], [-1.59, 2.76, 8.74], [-1.59, 0.93, 10.3], [-3.18, 0.0, 13.33], [-3.18, 1.83, 14.88], [-3.18, 0.0, 16.44], [-3.18, 1.83, 19.53], [-1.59, 0.92, 21.09], [-3.18, 1.83, 22.64], [-1.62, 0.92, 25.67], [-1.6, 2.75, 27.24], [-1.57, 0.92, 28.77], [-3.18, 3.68, 7.19], [-3.18, 0.01, 8.74], [-3.18, 3.68, 10.3], [-4.77, 2.75, 13.33], [-4.77, 4.59, 14.88], [-4.77, 2.75, 16.44], [-4.77, 4.59, 19.53], [-3.18, 3.67, 21.09], [-4.77, 4.59, 22.64], [-3.2, 3.66, 25.71], [-3.18, 5.49, 27.25], [-3.18, 3.66, 28.86], [-11.12, 0.93, 7.19], [-11.12, 2.76, 8.74], [-11.12, 0.93, 10.3], [0.0, 0.0, 13.33], [0.0, 1.83, 14.88], [-12.71, 0.0, 16.44], [0.0, 1.83, 19.53], [-11.12, 0.92, 21.09], [-12.71, 1.83, 22.64], [-11.15, 0.92, 25.62], [-11.14, 2.75, 27.2], [-11.12, 0.9, 28.73], [-0.0, 3.68, 7.19], [-0.0, 0.01, 8.74], [-0.0, 3.68, 10.3], [-1.59, 2.75, 13.33], [-1.59, 4.59, 14.88], [-1.59, 2.75, 16.44], [-1.59, 4.59, 19.53], [0.0, 3.67, 21.09], [-1.59, 4.59, 22.64], [-0.04, 3.66, 25.66], [-12.72, 5.5, 27.2], [-12.71, 3.68, 28.78], [-6.32, 0.94, 40.9], [-4.53, 4.8, 39.56], [-11.16, 3.83, 40.47], [-8.75, 3.9, 40.07], [-2.49, 1.24, 39.36], [-8.66, 0.88, 40.13], [-2.07, 4.53, 40.27], [-6.31, 3.44, 40.51], [-12.62, 0.03, 39.49], [-10.68, 1.98, 38.93], [-5.08, 2.11, 38.71], [-7.1, 0.06, 38.39], [-2.41, 3.67, 37.99], [-0.58, 1.98, 37.98], [-12.04, 3.97, 37.33], [-4.01, 0.28, 37.37], [-10.37, 0.2, 37.28], [-8.85, 3.78, 37.29], [-7.19, 2.05, 36.87], [-5.54, 3.95, 36.78], [-1.28, 0.31, 36.33], [-3.43, 2.13, 35.93], [-10.49, 2.18, 35.86], [-8.34, 0.35, 35.44], [-2.32, 4.06, 34.89], [-12.45, 3.98, 34.63], [-5.99, 2.05, 34.65], [-12.49, 1.3, 34.6], [-5.99, 5.04, 34.65], [-9.78, 4.04, 34.4], [-3.71, 0.23, 33.64], [-1.76, 2.28, 33.29], [-8.76, 2.14, 33.29], [-10.81, 0.31, 33.0], [-6.64, 3.85, 32.62], [-4.83, 2.12, 32.38], [-3.34, 3.87, 31.53], [-8.11, 0.22, 31.92], [-1.8, 0.26, 31.86], [-0.1, 4.03, 31.96], [-11.33, 2.21, 31.54], [-9.61, 3.9, 31.22], [-5.42, 0.17, 31.0], [-7.36, 2.21, 30.66]], "largest_force_eV_per_A": 0.078}, "run_times": ["structure search with the learned potential PET-MAD and D3 (140 atoms): 265 s on 16 vCPUs (AMD EPYC).", "r²SCAN+rVV10 potentials and edges of a bulk crystal in our DFT code (3 atoms): 9 s on 16 vCPUs (AMD EPYC).", "HSE06 band edges of a bulk crystal in our DFT code (3 atoms): 17 s on 16 vCPUs (AMD EPYC).", "r²SCAN+rVV10 relaxation of a slab in our DFT code, 7 runs (44 to 140 atoms): 44 to 723 s each on 16 vCPUs (AMD EPYC, Intel Xeon).", "r²SCAN+rVV10 single point of a slab in our DFT code, 3 runs (140 atoms): 237 to 306 s each on 60 vCPUs (AMD EPYC, Intel Xeon).", "r²SCAN+rVV10 single point of a slab in our DFT code, 4 runs (44 to 96 atoms): 62 to 152 s each on 16 vCPUs (AMD EPYC, Intel Xeon)."]}